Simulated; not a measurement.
{"property": "segregation of a dopant, solute or vacancy to a planar fault", "host": "InAs", "host_structure": "zinc-blende", "fault": "intrinsic stacking fault on (1 1 1)", "guest": "As on a site of In, neutral", "series": ["Guests on sites of In at the intrinsic stacking fault on (1 1 1) in zinc-blende InAs"], "definition": "A segregation energy is that of the cell with the guest at a site, less that with it at the reference, 13.7 Å from the fault's middle. A negative one means that the fault binds the guest. The record is for this charge alone, which needn't be the stable one.", "method": "r²SCAN in VASP 6.6.1, with plane waves and PAW, in a fixed periodic cell of 192 sites, in which the faults lie 28 Å apart and the guest 15.0 Å from its images. The learned potential PET-MAD, which knows no charge, relaxed 20 starts, with the guest or its neighbours pushed off each site. r²SCAN relaxed every atom, from each ideal site, and from six pushes of the guest or a neighbour, shaken and without symmetry. It took the PAW files In and As, and our own optimiser moved the atoms. Any Bader charges are critic2's, on VASP's grid, and any moments are within the PAW spheres. The plane waves had a cutoff of 350 eV, with Gaussian smearing of 0.01 eV, and energies are taken to zero width. The k-mesh was 2×2×1, shifted off Γ. Each final structure was run with and without spin, unless it had closed shells and a gap of over 0.4 eV, and the lower state kept. HSE06 and PBEsol repeated the main sites as single points on r²SCAN's structures, at 350 and 350 eV. The structures were scaled by 0.999 for PBEsol, which brings the pure host to that functional's own volume. HSE06 began from r²SCAN's spin, at the one k-point (¼, ¼, ¼) and with a coarser grid for the orbitals, and its energies add r²SCAN's change from those to its own mesh and grid. There is no spin–orbit coupling, and no vibration or temperature. Neighbours are listed out to 3.24 Å, or to 1.22 times the nearest one's distance if that is more. The clean fault's and the perfect crystal's values are from smaller cells, with their own meshes and cutoffs.", "known_errors": "No segregation energy has been checked against a measurement. Wider or longer cells moved ten guests' energies by 0.003 eV (3%) on average, and at most by 0.019. A search with about three times the starts, and harder shakes, changed one of 32 cases drawn at random by over 0.01 eV: an interstitial H, by 0.08. None of those guests had a lone pair. Any checks and tests that are quoted were made in another program, our DFT code, on like cells. On 33 cases in semiconductors, the two programs' segregation energies differed on average by 0.005 eV (2%) in r²SCAN and 0.004 (2%) in HSE06, and at most by 0.04 of 1.5 eV.", "segregation_energy_on_the_site_nearest_the_fault's_middle_eV": {"r2SCAN": -0.052, "HSE06": -0.051, "PBEsol": -0.055}, "agreement": "The methods agree on the sign. They span 0.004, or 8% of their mean size.", "sites": [{"height_ang": 0.44, "segregation_energy_eV": {"r2SCAN": -0.052, "HSE06": -0.051, "PBEsol": -0.055}, "r2SCAN": {"without_the_guest": {"stacking": "hexagonal", "neighbours_ang": "3 As at 2.656, 1 As at 2.662"}, "neighbours_ang": "2 As at 2.635, 1 As at 2.641, 1 As at 2.657", "move_off_the_site_ang": 0.01, "bader_charge_e": 0.3, "gap_on_a_mesh_that_misses_the_band_edges_eV": 0.72}}, {"height_ang": -3.11, "segregation_energy_eV": {"r2SCAN": -0.007, "HSE06": -0.009, "PBEsol": -0.007}, "r2SCAN": {"without_the_guest": {"stacking": "hexagonal", "neighbours_ang": "3 As at 2.656, 1 As at 2.663"}, "neighbours_ang": "3 As at 2.630, 1 As at 2.668", "move_off_the_site_ang": 0.0, "bader_charge_e": 0.3, "gap_on_a_mesh_that_misses_the_band_edges_eV": 0.72}}, {"height_ang": 3.99, "segregation_energy_eV": {"r2SCAN": -0.036}, "r2SCAN": {"without_the_guest": {"stacking": "cubic", "neighbours_ang": "4 As at 2.654"}, "neighbours_ang": "1 As at 2.625, 2 As at 2.636, 1 As at 2.644", "move_off_the_site_ang": 0.02, "bader_charge_e": 0.3, "gap_on_a_mesh_that_misses_the_band_edges_eV": 0.7}}, {"height_ang": 11.07, "segregation_energy_eV": {"r2SCAN": -0.002}, "r2SCAN": {"without_the_guest": {"stacking": "cubic", "neighbours_ang": "4 As at 2.654"}, "neighbours_ang": "3 As at 2.633, 1 As at 2.637", "move_off_the_site_ang": 0.0, "bader_charge_e": 0.3, "gap_on_a_mesh_that_misses_the_band_edges_eV": 0.71}}, {"height_ang": -13.73, "role": "the reference", "stands_at_eV": 0.0, "r2SCAN": {"without_the_guest": {"stacking": "cubic", "neighbours_ang": "4 As at 2.654"}, "neighbours_ang": "3 As at 2.633, 1 As at 2.637", "move_off_the_site_ang": 0.0, "bader_charge_e": 0.3, "gap_on_a_mesh_that_misses_the_band_edges_eV": 0.73}}], "change_in_the_fault's_energy_for_each_percent_of_those_sites_mJ_per_m2": {"about": "It's an estimate for dilute guests spread at random, with no segregation. One part sums the energies on the 3 atomic planes of In nearest the fault, and is uncertain by about 0.1, from the reference alone. The other is from the fault's own stress, as each per cent changes the lattice by +0.005%, taken as alike along all axes.", "r2SCAN": -0.9, "its_parts": {"from_the_sites": -0.9, "from_the_lattice": 0.0}}, "relaxation_volume_at_the_reference_from_the_cell's_pressure_r2SCAN_ang3": 0.8, "clean_fault_r2SCAN": {"energy_mJ_per_m2": 27.8, "expansion_along_the_normal_ang": 0.015, "volume_for_each_site_ang3": 28.82}, "perfect_crystal_r2SCAN": {"space_group": "F-43m (216)", "unstrained_cell_to_which_the_indices_refer": {"a_ang": 6.131, "b_ang": 6.131, "c_ang": 6.131, "alpha": 90.0, "beta": 90.0, "gamma": 90.0}, "bulk_modulus_at_fixed_shape_and_sites_GPa": 59, "unstrained_gap_on_its_own_denser_mesh_eV": 0.04}, "structures_r2SCAN": {"about": "The atoms are those nearest the guest, in Å from it, with z along the fault's normal.", "cell_ang": [[13.006, -7.509, 0.0], [0.0, 15.018, 0.0], [0.0, 0.0, 28.333]], "at_a_height_of_0.44_ang": ["As 0.000 0.000 0.000", "As 0.003 2.486 -0.870", "As 2.156 -1.240 -0.871", "As -2.159 -1.245 -0.873", "As 0.005 0.003 2.657", "In 2.163 -3.752 0.013", "In -2.169 3.749 0.014", "In 0.001 2.502 -3.536", "In 2.169 -1.251 -3.537", "In -2.164 -3.755 0.012", "In -2.170 -1.252 -3.538", "In 2.172 3.752 0.014", "In -4.335 0.003 0.012", "In 4.336 0.005 0.013", "In -2.166 -1.250 3.547", "In 2.173 -1.251 3.549", "In 0.003 2.507 3.550", "As -0.001 -0.001 -4.426"], "at_the_reference": ["As 0.000 0.000 0.000", "As 2.146 1.242 -0.879", "As -2.151 1.240 -0.878", "As -0.002 -2.483 -0.879", "As -0.001 0.000 2.637", "In 4.329 -0.003 0.002", "In 2.161 3.753 0.002", "In 2.168 -3.750 0.002", "In 2.162 1.249 -3.541", "In -2.171 -3.750 0.002", "In -2.165 3.753 0.002", "In 2.169 -1.253 3.538", "In -4.334 -0.005 0.003", "In -0.001 2.505 3.536", "In -2.170 -1.252 3.537", "In -0.002 -2.498 -3.542", "In -2.166 1.249 -3.541"]}, "run_times": ["r²SCAN relaxation of the perfect crystal, in VASP (2 atoms): 139 s on 16 vCPUs (AMD EPYC).", "r²SCAN relaxation of a fault, with single points of it and of the perfect crystal, in VASP (16 atoms): 176 s on 32 vCPUs (AMD EPYC).", "a search of a guest's sites and forms on the learned potential PET-MAD (192 atoms): 60 s on 16 vCPUs (Intel Xeon).", "r²SCAN runs of the wide cell without a guest, in VASP, 2 runs (192 atoms): 768 to 2,440 s each on 32 vCPUs (AMD EPYC).", "r²SCAN relaxation and single point of a guest at one site, in VASP, 35 runs (192 atoms): 1,425 to 4,164 s each on 32 vCPUs (AMD EPYC, Intel Xeon).", "HSE06 single points on r²SCAN's structures, in VASP, 3 runs (192 atoms): 3,021 to 3,833 s each on 32 vCPUs (AMD EPYC).", "PBEsol search for the perfect crystal's volume, in VASP (2 atoms): 15 s on 16 vCPUs (AMD EPYC).", "PBEsol single points on r²SCAN's structures, in VASP, 3 runs (192 atoms): 353 to 357 s each on 32 vCPUs (AMD EPYC)."]}